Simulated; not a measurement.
{"property": "migration barrier, by several methods", "host": "LaAlO3", "host_structure": "rhombohedral", "defect": "vacancy of O", "charge": 2, "unpaired_electrons": 0, "definition": "One hop of an atom of O into the fully charged vacancy, over the second shortest distance between two sites of that element (in r²SCAN's perfect crystal, 2.70 Å), counted from the lower of its two ends. It had one elastic band, and no other path or form was sought, so it needn't be the barrier to long-range diffusion. That charge needn't be the stable one. This hop runs at 90° to the c axis, which lies along z.", "in_every_method": "The structures are r²SCAN's, in fixed supercells on the host's r²SCAN lattice, and the other methods' values are at those. A method shares the doubts of those that it builds on. There is no zero-point, thermal or spin–orbit term, and the two functionals have no added dispersion term. The supercells have no spin polarisation. A charged cell has a uniform background, and no correction, which would nearly cancel in a barrier.", "check_against_measurements": "The measured barriers were in cubic halides, LiH, MgO and SrTiO₃, and all but one were under 1 eV, so they say little of other oxides, nitrides or higher charges, whose errors may be several times as large.", "methods": [{"method": "r²SCAN", "program": "dft", "how": "Plane-wave PAW DFT at 520 eV, in 270 sites. The structures were relaxed with Γ alone, and the value is from single points with one mean-value k-point.", "known_error": "It missed 18 measured barriers of vacancies in simple salts and oxides by 0.10 eV on average (at worst 0.34 too low).", "barrier_eV": 0.72, "energies_of_the_band's_images_as_relaxed_eV": [0.0, 0.05, 0.42, 0.71, 0.49, 0.14, 0.0]}, {"method": "HSE06", "program": "dft", "how": "r²SCAN's value, plus the change from r²SCAN to HSE06 in self-consistent single points, in 80 sites at 520 eV with 2×2×2 k-points.", "known_error": "It missed 18 measured barriers of vacancies in simple salts and oxides by 0.12 eV on average (at worst 0.38 too low).", "barrier_eV": 0.64}, {"method": "RPA+ on r²SCAN's orbitals", "program": "dft", "how": "r²SCAN's value, plus the change from r²SCAN to exact exchange with random-phase correlation and a local short-range correction, evaluated once on r²SCAN's orbitals. That is for the whole cell of 80 sites at 500 eV, without the cores' correlation, at the one k-point (½, ½, 0).", "known_error": "It missed 18 measured barriers of vacancies in simple salts and oxides by 0.09 eV on average (at worst 0.33 too low). Another k-point moved its change by up to 0.24 eV in a test with a small gap, and by 0.03 or less in four others.", "barrier_eV": 0.79, "each_run_with_its_scf": ["11.3 minutes on 32 vCPUs, with 19 GiB", "11.1 minutes on 32 vCPUs, with 19 GiB"]}, {"method": "RPA+ on HSE06's orbitals", "program": "dft", "how": "HSE06's value, plus the change from HSE06 to exact exchange with random-phase correlation and a local short-range correction, evaluated once on HSE06's orbitals. That is for the whole cell of 80 sites at 500 eV, without the cores' correlation, at the one k-point (½, ½, 0).", "known_error": "It missed 18 measured barriers of vacancies in simple salts and oxides by 0.09 eV on average (at worst 0.34 too low). Other k-points moved its change by up to 0.05 eV in five hops in Si and Ge.", "barrier_eV": 0.79, "each_run_with_its_scf": ["13.8 minutes on 32 vCPUs, with 27 GiB", "16.2 minutes on 32 vCPUs, with 27 GiB"]}, {"method": "CCSD(T) embedded in RPA+", "program": "dft", "how": "The value in RPA+ on HSE06's orbitals, plus the change when coupled cluster with singles, doubles and perturbative triples replaces it for 48 electrons on and around 4 O, 2 Al and 2 La, in the same cell and at the same k-point. It keeps about 8 to 11 virtual natural orbitals for each occupied one, with an MP2 correction for more. The rest of the crystal stays in RPA+.", "known_error": "It missed 18 measured barriers of vacancies in simple salts and oxides by 0.09 eV on average (at worst 0.34 too low). A larger region or more virtual orbitals moved it by up to 0.03 eV in five simple closed-shell hops.", "barrier_eV": 0.77, "each_run_with_its_scf_and_rpa": ["29.1 minutes on 32 vCPUs, with 30 GiB", "32.4 minutes on 32 vCPUs, with 30 GiB"]}], "warnings_in_those_runs": {"correlation_precision": "With these settings, the correlated method runs partly below double precision."}, "structures": {"about": "r²SCAN's places in the smaller cell, in Å, of the atoms near the change, at the minimum and then at the saddle, where like atoms are paired by nearness. A star marks CCSD(T)'s region.", "unit_cell_ang": [[2.684, 1.55, 4.37], [-2.684, 1.55, 4.37], [0.0, -3.099, 4.37]], "supercell_ang": [[5.368, 3.099, 8.74], [-5.368, 3.099, 8.74], [0.0, -6.198, 8.74]], "atoms": ["O* 0.00 0.00 0.00 → 0.65 0.96 -0.08", "Al* -0.28 1.32 1.28 → -0.23 1.45 1.34", "Al* -0.13 -1.69 -1.00 → -0.11 -1.83 -1.09", "La* -0.18 1.37 -2.15 → -0.17 1.41 -2.18", "La* 2.60 -0.24 0.11 → 2.63 -0.20 0.09", "O* 1.17 0.63 2.23 → 1.09 0.52 2.41", "O* -1.28 2.27 0.04 → -1.51 2.35 0.19", "O* 1.13 -0.99 -2.22 → 1.14 -0.95 -2.16", "O 1.27 -2.41 0.06 → 1.20 -2.24 0.15", "O -1.56 -0.99 -2.03 → -1.48 -0.93 -1.96", "O -1.60 0.56 2.18 → -1.54 0.53 2.12", "O -1.41 -2.44 0.22 → -1.40 -2.41 0.18", "O 2.42 1.34 -1.89 → 2.63 1.38 -2.06", "La -2.88 -0.18 0.10 → -2.94 -0.15 0.10", "La -0.15 -1.74 2.31 → -0.14 -1.75 2.36", "Al 2.66 3.02 -1.11 → 2.65 3.00 -1.11", "O -0.08 2.89 2.26 → 0.04 2.94 2.26", "O 1.09 3.58 -1.92 → 1.10 3.55 -1.95"]}, "run_times": ["r²SCAN relaxation of the crystal, in the DFT code (10 atoms): 11 s on 16 vCPUs (AMD EPYC).", "r²SCAN relaxation, in the DFT code, 4 runs (79 to 269 atoms): 27 to 73 s each on 16 vCPUs (AMD EPYC).", "r²SCAN elastic band, in the DFT code, 2 runs (79 to 269 atoms): 48 to 179 s each on 32 vCPUs (AMD EPYC).", "r²SCAN single point, in the DFT code, 4 runs (79 to 269 atoms): 20 to 72 s each on 16 vCPUs (AMD EPYC).", "HSE06 single point, in the DFT code, 2 runs (79 atoms): 74 to 80 s each on 16 vCPUs (AMD EPYC).", "RPA+ single point on r²SCAN's orbitals, in the DFT code, 2 runs (79 atoms): 668 to 680 s each on 32 vCPUs (AMD EPYC).", "RPA+ single point on HSE06's orbitals, in the DFT code, 2 runs (79 atoms): 831 to 976 s each on 32 vCPUs (AMD EPYC).", "CCSD(T) within RPA+ single point on HSE06's orbitals, in the DFT code, 2 runs (79 atoms): 1,746 to 1,942 s each on 32 vCPUs (AMD EPYC)."]}